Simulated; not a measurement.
{"property": "how strain changes a point defect's energies", "host": "silicon", "formula": "Si", "defect": "Al on a site of Si paired with Te on a site of Si", "symbol": "Al_Si–Te_Si", "method": "Plane-wave PAW DFT, in a supercell of 256 sites with one k-point away from Γ, Gaussian smearing of 0.01 eV and no symmetry, at 0 K and without vibrations, dispersion or spin–orbit coupling. Each charge starts from its own lowest site, structure and spin, which a search of many sites, rebonded shapes and random moves had found in r²SCAN and HSE06, without strain and with an older build. HSE06 relaxed the atoms to 0.005 eV/Å without strain, and to 0.01 at each strain of the series. DD-r²SCAN and r²SCAN each moved the atoms again, without strain. Each method has its own lattice and elastic constants, and its cutoff's middle is 390 eV in HSE06, 450 eV in DD-r²SCAN and 450 eV in r²SCAN. DD-r²SCAN is a dielectric-dependent global hybrid on r²SCAN, whose 8.5% of exact exchange is the inverse of r²SCAN's optical permittivity. G₀W₀ gives only the slope of the host's gap, on r²SCAN's orbitals and lattice and among 6×6×6 k-points, and warned that its gap or screening isn't converged. Each relaxed cell was searched for lower electronic states, with an open shell's net spin held. A strained one starts from the unstrained structure and magnetic order, so another form may come lower under strain. Dipoles come from the stress less the perfect supercell's, averaged over the defect's own symmetry. Charged formation energies have Kumagai and Oba's correction, with r²SCAN's static permittivity and its slope in the strain. Their dipoles take the band edge's own slope, in place of the program's estimated offset.", "known_error": "Against measurements, and as a share of their mean size, HSE06 missed the volumes of 12 dopants in Si, Ge, GaAs and diamond by 20% on average, the pressure shifts of 16 levels in Si, Ge, GaAs and InP by 19%, and the traceless dipoles of 6 defects in Si and diamond by 26%, with every clear sign right. Most of those levels' shifts are largely the band's own. No other host was checked, and so no oxide or nitride.", "definitions": "Strain and stress are positive in tension. The conventional cell's a lies along x and its b in the plane of x and y, and tensors are listed as xx, yy, zz, yz, xz and xy. The elastic dipole is minus the formation energy's slope in the strain, with the atoms' chemical potentials fixed. The relaxation volume is that energy's slope in the pressure, where 1 Å³ is 6.24 meV/GPa. It's the crystal's change of volume at a fixed number of sites. An atom's listed neighbours are only its nearest, and may leave out bonds that are over about a tenth longer. A charged defect's values depend on where its electrons go, and have the Fermi level tied to the valence band's top unless they name the conduction band. Where a strain splits either edge, dipoles and slopes take its mean, while the series takes the highest valence state and the lowest conduction one. Under biaxial strain the crystal is a film on the named plane with a free face, and under uniaxial stress a bar along the named direction with free sides, both by linear elasticity. Slopes are for the printed orientation under each equivalent plane or direction. The series takes at each sign the one that lowers the energy most, as if the defect could turn. Each charge is oriented and turned by itself, so the difference of two charges' printed slopes needn't be a level's.", "notes": [], "host_crystal": {"space_group": "Fd-3m", "a_b_c_Å": {"HSE06": [5.439, 5.439, 5.439], "DD-r²SCAN": [5.438, 5.438, 5.438], "r²SCAN": [5.444, 5.444, 5.444]}, "volume_per_atom_Å3": {"HSE06": 20.11, "DD-r²SCAN": 20.1, "r²SCAN": 20.17}, "bulk_modulus_GPa": {"HSE06": 98, "DD-r²SCAN": 99, "r²SCAN": 97}, "elastic_constants_in_HSE06_GPa": {"C11": 169, "C12": 63, "C44": 81}, "band_gap_eV": {"HSE06": 1.14, "DD-r²SCAN": 1.13, "r²SCAN": 0.77}, "gap_under_pressure_meV_per_GPa": {"HSE06": -17.8, "DD-r²SCAN": -17.0, "r²SCAN": -17.7, "G₀W₀": -15.4}, "dipole_to_add_per_unit_charge_for_the_conduction_band_in_HSE06_eV": [-1.7, -1.7, -1.7, 0.0, 0.0, 0.0]}, "states": [{"charge": 1, "net_spin_μB": 0, "structure_in_HSE06": {"point_group_within_0.04_Å": "3m", "in_words": "One Te has 3 Si at 2.59 Å and 1 Al at 2.69 Å, and lies on a site of Si, which in the perfect crystal has 4 neighbours at a mean 2.35 Å. One Al has 3 Si at 2.39 Å and 1 Te at 2.69 Å, and lies 0.30 Å from a site of Si, which in the perfect crystal has 4 neighbours at a mean 2.35 Å.", "nearest_atoms_Å": ["Al -0.78 0.78 0.78", "Te 0.78 -0.78 -0.78", "Si 0.83 2.03 2.03", "Si -2.03 2.03 -0.83", "Si -2.03 -0.83 2.03", "Si -0.74 -2.27 -2.27", "Si 2.27 -2.27 0.74", "Si 2.27 0.74 -2.27"]}, "Bader_charges_and_volumes_in_HSE06": "Te -0.88 e and 34.8 Å³; Al +1.92 e and 8.0 Å³", "elastic_dipole_eV": {"HSE06": [10.6, 10.6, 10.6, -0.5, 0.5, 0.5], "DD-r²SCAN": [10.8, 10.8, 10.8, -0.5, 0.5, 0.5], "r²SCAN": [10.8, 10.8, 10.8, -0.5, 0.5, 0.5]}, "relaxation_volume_Å3": {"HSE06": 17.4, "DD-r²SCAN": 17.6, "r²SCAN": 17.8}, "relaxation_volume_with_the_Fermi_level_at_the_conduction_band_Å3": {"HSE06": 14.6, "DD-r²SCAN": 14.8, "r²SCAN": 15.0}, "slopes_of_the_formation_energy": {"meV_per_%_of_biaxial_strain": {"(0 0 1), (0 1 0), (1 0 0)": {"HSE06": -134, "DD-r²SCAN": -137, "r²SCAN": -136}}, "meV_per_%_of_strain_under_uniaxial_stress": {"[1 1 0], [1 0 1], [0 1 -1]": {"HSE06": -68, "DD-r²SCAN": -70, "r²SCAN": -70}, "[1 -1 0], [1 0 -1], [0 1 1]": {"HSE06": -57, "DD-r²SCAN": -59, "r²SCAN": -58}}}}, {"charge": 0, "net_spin_μB": 1, "structure_in_HSE06": {"point_group_within_0.04_Å": "3m", "in_words": "One Te has 3 Si at 2.62 Å and 1 Al at 2.69 Å, and lies on a site of Si, which in the perfect crystal has 4 neighbours at a mean 2.35 Å. One Al has 3 Si at 2.40 Å and 1 Te at 2.69 Å, and lies 0.23 Å from a site of Si, which in the perfect crystal has 4 neighbours at a mean 2.35 Å. The host's other largest moves are Si by 0.30 Å.", "nearest_atoms_Å": ["Te 0.78 0.78 -0.78", "Al -0.78 -0.78 0.78", "Si 0.79 -2.06 2.06", "Si -2.06 0.79 2.06", "Si -2.06 -2.06 -0.79", "Si 2.25 -0.82 -2.25", "Si -0.82 2.25 -2.25", "Si 2.25 2.25 0.82"]}, "Bader_charges_and_volumes_in_HSE06": "Te -0.80 e and 34.6 Å³; Al +1.93 e and 7.9 Å³", "elastic_dipole_eV": {"HSE06": [9.7, 9.7, 9.7, 1.8, 1.8, -1.8], "DD-r²SCAN": [10.0, 10.0, 10.0, 1.9, 1.9, -1.9], "r²SCAN": [9.8, 9.8, 9.8, 1.8, 1.8, -1.8]}, "relaxation_volume_Å3": {"HSE06": 15.9, "DD-r²SCAN": 16.2, "r²SCAN": 16.3}, "slopes_of_the_formation_energy": {"meV_per_%_of_biaxial_strain": {"(0 0 1), (0 1 0), (1 0 0)": {"HSE06": -122, "DD-r²SCAN": -127, "r²SCAN": -125}}, "meV_per_%_of_strain_under_uniaxial_stress": {"[1 1 0], [1 0 -1], [0 1 -1]": {"HSE06": -38, "DD-r²SCAN": -39, "r²SCAN": -39}, "[1 -1 0], [0 1 1], [1 0 1]": {"HSE06": -77, "DD-r²SCAN": -80, "r²SCAN": -78}}}}], "levels": [{"transition": "(+1/0)", "above_the_valence_band_eV": {"HSE06": 1.06, "DD-r²SCAN": 0.98, "r²SCAN": 0.72}, "growth_of_its_distance_from_the_valence_band_meV_per_GPa": {"HSE06": -10, "DD-r²SCAN": -8, "r²SCAN": -9}, "growth_of_its_distance_from_the_conduction_band_meV_per_GPa": {"HSE06": -8, "DD-r²SCAN": -9, "r²SCAN": -8}}], "agreement_of_the_methods": "Each of the defect's volumes and slopes has 3 methods. Of the 11 that aren't close to zero, they agree on every sign, and their range is a median 3% of the largest size. They agree on the order of the charges' volumes.", "series_in_HSE06": {"hydrostatic_pressure": {"volume_change_%": [-1.5, 0.0, 1.5], "pressure_GPa": [1.52, 0.0, -1.42], "band_gap_eV": [1.109, 1.136, 1.162], "charge_+1": {"change_in_formation_energy_meV": [162, 0, -158], "the_same_at_the_conduction_band_meV": [135, 0, -132], "mean_distance_from_Te_to_its_3_nearest_Si_Å": [2.58, 2.592, 2.605], "mean_distance_from_Al_to_its_3_nearest_Si_Å": [2.382, 2.393, 2.404]}, "charge_0": {"change_in_formation_energy_meV": [146, 0, -145], "mean_distance_from_Te_to_its_3_nearest_Si_Å": [2.608, 2.622, 2.636], "mean_distance_from_Al_to_its_3_nearest_Si_Å": [2.384, 2.396, 2.407]}, "(+1/0)_above_the_valence_band_eV": [1.048, 1.063, 1.076]}, "biaxial_strain_on_(0 0 1)_unless_another_is_named": {"strain_%": [-2.0, -1.0, 0.0, 1.0, 2.0], "stress_GPa": [-3.92, -1.9, 0.0, 1.8, 3.49], "volume_change_per_unit_strain": 1.26, "band_gap_eV": [0.89, 1.015, 1.136, 0.965, 0.799], "rise_of_the_valence_top_beyond_its_mean_slope_meV": [97, 46, 0, 86, 169], "what_spin–orbit_coupling_would_add_to_that_rise_meV": [0, 0, 0, -14, -16], "charge_+1": {"change_in_formation_energy_meV": [357, 178, 0, -50, -106], "the_same_at_the_conduction_band_meV": [111, 57, 0, -221, -443], "mean_distance_from_Te_to_its_3_nearest_Si_Å": [2.572, 2.582, 2.592, 2.603, 2.614], "mean_distance_from_Al_to_its_3_nearest_Si_Å": [2.375, 2.384, 2.393, 2.403, 2.412]}, "charge_0": {"change_in_formation_energy_meV": [199, 109, 0, -138, -306], "mean_distance_from_Te_to_its_3_nearest_Si_Å": [2.595, 2.609, 2.622, 2.632, 2.637], "mean_distance_from_Al_to_its_3_nearest_Si_Å": [2.377, 2.386, 2.396, 2.405, 2.415]}, "(+1/0)_above_the_valence_band_eV": [0.904, 0.994, 1.063, 0.974, 0.862], "notes": ["At -2%, +1% and +2%, (+1/0) lies in the conduction band, so the charge 0 isn't stable in the gap there, though the supercell holds it."]}, "uniaxial_stress_along_[1 1 0]_unless_another_is_named": {"strain_%": [-1.0, 0.0, 1.0], "stress_GPa": [-1.76, 0.0, 1.7], "volume_change_per_unit_strain": 0.59, "band_gap_eV": [1.027, 1.136, 1.048], "rise_of_the_valence_top_beyond_its_mean_slope_meV": [74, 0, 40], "what_spin–orbit_coupling_would_add_to_that_rise_meV": [-13, 0, -5], "charge_+1": {"direction": ["[1 -1 0]", null, "[1 1 0]"], "change_in_formation_energy_meV": [130, 0, -30], "the_same_at_the_conduction_band_meV": [20, 0, -118], "mean_distance_from_Te_to_its_3_nearest_Si_Å": [2.589, 2.592, 2.599], "mean_distance_from_Al_to_its_3_nearest_Si_Å": [2.391, 2.393, 2.4]}, "charge_0": {"direction": ["[1 1 0]", null, "[1 -1 0]"], "change_in_formation_energy_meV": [33, 0, -94], "mean_distance_from_Te_to_its_3_nearest_Si_Å": [2.619, 2.622, 2.627], "mean_distance_from_Al_to_its_3_nearest_Si_Å": [2.393, 2.396, 2.402]}, "(+1/0)_above_the_valence_band_eV": [0.966, 1.063, 0.999]}}, "run_times": ["HSE06 relaxation and search for lower states of the perfect supercell, in the DFT code (256 atoms): 30 s on one H200.", "HSE06 relaxation and search for lower states, in the DFT code, 2 runs (256 atoms): 41 to 49 s each on one H100.", "HSE06 relaxations and searches for lower states under strain of the perfect supercell, in the DFT code, 2 runs (256 atoms): 59 to 105 s each on one H100.", "HSE06 relaxations and searches for lower states under strain of the perfect supercell, in the DFT code, 2 runs (256 atoms): 61 to 65 s each on one H200.", "HSE06 relaxations and searches for lower states under strain, in the DFT code, 2 runs (256 atoms): 266 to 323 s each on one H100.", "DD-r²SCAN relaxation and search for lower states of the perfect supercell, in the DFT code (256 atoms): 47 s on one H200.", "DD-r²SCAN relaxation and search for lower states, in the DFT code, 2 runs (256 atoms): 54 to 93 s each on one H100.", "r²SCAN relaxation and search for lower states of the perfect supercell, in the DFT code (256 atoms): 158 s on 16 vCPUs (AMD EPYC).", "r²SCAN relaxation and search for lower states, in the DFT code, 2 runs (256 atoms): 253 to 589 s each on 16 vCPUs (AMD EPYC 9755)."]}